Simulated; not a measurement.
{"property": "local vibrational modes of a defect", "host": "polar orthorhombic HfO₂", "formula": "HfO2", "defect": "Al on a site of Hf paired with an interstitial H", "symbol": "Al_Hf–H_i", "charge": "0", "space_group_of_the_host": "Pca2_1", "series": ["Local modes of an interstitial H paired with another defect, in polar orthorhombic HfO₂", "Local modes of Al_Hf–H_i in polar orthorhombic HfO₂, by charge", "Local modes of Al_Hf–H_i(0) across hosts"], "method": "Every value is calculated by DFT, and not measured, in the plane-wave PAW program VASP 6.6.1, and is in the meta-GGA r²SCAN unless it's under another method's name. The cell has 96 sites, on the lattice of r²SCAN in our DFT code, with one mean-value k-point, a cutoff of 500 eV and the PAW files Al, H_GW, Hf_sv_GW and O_GW_new. Each run began with a rough one in PBEsol. The form and spin that it starts from were the lowest at this charge in HSE06, in a search of many sites, shapes and spins in our DFT code, on an earlier build, in which this charge is stable for some Fermi levels. That leaves out states whose carrier spreads into the host's bands. Such a search misses a lower form in about 4% of cases. r²SCAN relaxed that start, and moved the light atom (H#1) by ±0.02 Å along three axes. The other force constants began as the perfect supercell's in r²SCAN, with guessed springs for new bonds. Those that a local mode needs were then calculated, by further moves along it, until at least 95% of it lay along calculated moves. That analysis is by our own code. To compare methods, the screened hybrid HSE06 and the GGAs PBEsol and RPBE were each set to relax the defect in that cell, and to move it there along the highest of those modes, up to three (only the highest of a degenerate set), allowing for a small change in their shape. All keep that one lattice. Each method's own would change its values. A stretch's anharmonic levels solve Schrödinger's equation on r²SCAN's curve along that mode alone. That leaves out its coupling to bends, rotation and the neighbours' own motion, which matters most for H between two atoms or in a strong hydrogen bond. There is no dispersion term, spin–orbit coupling, temperature or zero-point expansion of the lattice.", "lab_check": "For modes of H, r²SCAN passed a check against 43 measured lines, mostly stretches, in Si, Ge, III–V and II–VI compounds and oxides. Taking the anharmonic fundamental where one is given, it was 3.3% off on average and 12% at worst, and its changes between defects in one host were 15% off, with the right sign in all 61 that were over 3%. Ten of those stretches have only a harmonic value, which was 5% too high on average. With the same anharmonic shifts, HSE06 was about 4% off (mostly too high), PBEsol 6% (mostly too low) and RPBE 3%. Over both H and heavier atoms, 45 isotope shifts were 4.6% off. Most of the measured lines were read in abstracts, reviews and tables, and no mode in a gap of the host's bands was among them.", "known_error": "In 95 defects in oxides, nitrides and other crystals with wide gaps, a cell of about twice this size changed local modes by 0.5% on average and 2.6% at most, but for one that relaxed otherwise. A 2×2×2 k-mesh changed those of about 120 defects by 0.2% on average and 3% at most. Harder PAW files at 950 eV changed 115 defects' modes by 0.5% on average and 7% at most. Moving every atom changed three defects' by at most 0.2%. A mode near a band's edge can count as local in one cell and not in another, and one can be missed if it's weakly localised, above all in a gap, or if it lies mostly on a displaced neighbour. Under 1,000 cm⁻¹ HSE06's values, which come from its forces, are now and then rough. ", "definitions": "A local mode here lies outside the perfect crystal's phonon bands (over 1% above their top, or in a gap and 2.5% clear of them), and has at least 30% of its kinetic energy on the light atoms and their neighbours. The defect's other atoms may have modes of their own, which are given apart, and only where they were calculated and lie over 2% above the bands. The point group is that of the atoms within about 3 Å of the defect, to 0.05 Å. Modes that it makes degenerate are given as one, at their mean, since the cell's shape and its k-points can split them, and can lower the point group too. Wavenumbers are harmonic unless they're called anharmonic, and are for each element's commonest isotope. Whether a mode shows in infrared absorption or Raman scattering isn't calculated. A light atom's force constants and own wavenumbers are with every other atom held, along its three principal axes, and aren't lines of a spectrum. Its quartiles are those of the wavenumbers among which its kinetic energy along that axis is shared once all atoms move. Inside the host's bands these are rough, since they rest mostly on the perfect crystal's force constants, and are no sharp lines. A small v is a vacancy.", "structure_in_r²SCAN": {"shape": "One Al lies 0.42 Å from a 7-fold site of Hf, with 6 O at 1.88 to 2.02 Å and 1 H at 2.19 Å. One H lies between the sites, with 1 O at 0.98 Å. Those two atoms are 2.19 Å apart.", "point_group": "C1", "atoms_Å": {"H#1": "0.000 0.000 0.000", "O#2": "-0.618 0.718 0.248", "Hf#3": "1.609 -0.681 -1.718", "Al#4": "-1.752 -0.625 1.162", "O#5": "0.336 -1.728 -0.514"}, "largest_force_left_eV/Å": 0.004}, "electrons_in_r²SCAN": {"net_spin_μB": 0, "least_gap_within_one_spin_at_the_k_point_eV": 5.02, "energies_of_other_net_spins_above_it_unrelaxed_eV": {"2 μB": 5.04}}, "top_of_the_host's_phonon_bands_in_r²SCAN": "786 cm⁻¹, from the force constants of a perfect cell of 144 sites. Those lack the long-range field of the longest longitudinal optical waves, which may lie higher, or in a gap. Without that field a gap among the optical bands can also close, and a mode in it then isn't listed.", "local_modes": [{"r²SCAN_wavenumber_cm⁻¹": 3455, "degeneracy": 1, "lies": "339% above the host's phonon bands", "motion": "It mainly stretches O#2–H#1.", "shares_of_its_kinetic_energy": {"H#1": 0.94, "O#2": 0.06}, "moves_for_a_longest_of_1": {"H#1": "0.66 -0.69 -0.29", "O#2": "-0.04 0.04 0.02"}, "changes_of_bonds_with_those_moves": {"H#1–O#2": 1.06, "H#1–Hf#3": -0.83}, "isotopes_in_r²SCAN": [{"change": "D in place of H at H#1", "wavenumber_cm⁻¹": 2512, "shift_cm⁻¹": -942.7, "ratio_of_H's_to_D's": 1.375}, {"change": "¹⁸O in place of ¹⁶O at O#2", "wavenumber_cm⁻¹": 3444, "shift_cm⁻¹": -10.7}], "anharmonic_in_r²SCAN": {"fundamental_cm⁻¹": "not given, as the stretch pulls on the neighbours too hard for one coordinate to describe it, which makes its harmonic value rough too", "change_in_O#2–H#1_in_Å_and_energy_in_eV": ["-0.258 2.897", "-0.129 0.487", "0.000 0.000", "0.129 0.253", "0.258 0.751", "0.387 1.267", "0.515 1.713"]}, "by_method_cm⁻¹": {"r²SCAN": 3455, "HSE06": 3544, "PBEsol": 3205, "RPBE": 3304}, "methods'_range_as_%_of_their_mean": 10.0}, {"r²SCAN_wavenumber_cm⁻¹": 1105, "degeneracy": 1, "lies": "41% above the host's phonon bands", "motion": "H#1 moves across its bond to O#2: a bend, or wag.", "shares_of_its_kinetic_energy": {"H#1": 0.94, "O#2": 0.04}, "moves_for_a_longest_of_1": {"H#1": "-0.41 -0.62 0.67"}, "changes_of_bonds_with_those_moves": {"H#1–Hf#3": 0.56}, "isotopes_in_r²SCAN": [{"change": "D in place of H at H#1", "wavenumber_cm⁻¹": 813, "shift_cm⁻¹": -292.0, "ratio_of_H's_to_D's": 1.359}, {"change": "¹⁸O in place of ¹⁶O at O#2", "wavenumber_cm⁻¹": 1103, "shift_cm⁻¹": -2.1}], "by_method_cm⁻¹": {"r²SCAN": 1105, "HSE06": 1127, "PBEsol": 1109, "RPBE": 1109}, "methods'_range_as_%_of_their_mean": 2.0}], "light_atoms_in_r²SCAN": [{"atom": "H#1", "neighbours_Å": {"O#2": 0.979, "Hf#3": 2.45}, "angle_between_them_°": 143, "nearest_N_O_or_F_that_it_faces": "O#5, at 1.83 Å from it and 2.73 Å from O#2, with an angle of 151° at the H", "principal_axes": [{"axis": "-0.66 0.69 0.29", "force_constant_eV/Å²": 41.8, "own_wavenumber_cm⁻¹": 3358, "quartiles_cm⁻¹": [3450, 3450, 3450]}, {"axis": "-0.38 -0.65 0.66", "force_constant_eV/Å²": 4.29, "own_wavenumber_cm⁻¹": 1076, "quartiles_cm⁻¹": [1110, 1110, 1110]}, {"axis": "0.64 0.33 0.69", "force_constant_eV/Å²": 1.37, "own_wavenumber_cm⁻¹": 608, "quartiles_cm⁻¹": [500, 650, 690]}], "harmonic_zero_point_energy_saved_by_D_meV": 89}], "bonds_by_method_Å": {"H#1–O#2": {"r²SCAN": 0.979, "HSE06": 0.974, "PBEsol": 1.0, "RPBE": 0.989}, "H#1···O#5": {"r²SCAN": 1.834, "HSE06": 1.841, "PBEsol": 1.765, "RPBE": 1.769}}, "host_crystal": {"primitive_cell_Å": ["0.0000 5.0301 0.0000", "0.0000 0.0000 5.0588", "5.2461 0.0000 0.0000"], "supercell_matrices": {"96 sites": [[0, 0, 2], [1, 2, 0], [-2, 0, 1]]}}, "run_times": ["r²SCAN relaxation, force constants and local modes, in VASP, in the small cell (97 atoms): 3,065 s on 16 vCPUs (AMD EPYC).", "HSE06 relaxation and displacements, in VASP, in the small cell (97 atoms): 4,408 s on 32 vCPUs (AMD EPYC).", "PBEsol relaxation and displacements, in VASP, in the small cell (97 atoms): 946 s on 16 vCPUs (AMD EPYC).", "RPBE relaxation and displacements, in VASP, in the small cell (97 atoms): 1,530 s on 16 vCPUs (Intel Xeon).", "r²SCAN single point at another spin, in VASP, in the small cell (97 atoms): 141 s on 32 vCPUs (Intel Xeon)."]}